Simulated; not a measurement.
{"property": "nucleation of a metal on a surface: a small cluster, flat against heaped", "metal": "Sb", "atoms": 4, "substrate": "W(110), with half a layer of O in threefold hollows (2×1)", "series": ["Sb clusters on W(110), with half a layer of O in threefold hollows (2×1), by the number of atoms", "Clusters of 4 atoms on W(110), with half a layer of O in threefold hollows (2×1), by the metal", "Clusters of 4 Sb atoms, by the substrate"], "slab": "The slab was cut from the bulk crystal, with 4 atomic layers. The lowest 2 are held at the bulk's places. Its cell has 72 atoms.", "method": "Plane-wave PAW DFT, with a dipole correction, a 3×3 k-mesh and 0.15 eV of Gaussian smearing, from which the energies are extrapolated to none. r²SCAN+rVV10 (cutoff 570 eV) chose the structures. RPBE (510 eV) and PBEsol (510 eV) relaxed those again wherever they give a value, with no wider search. All are on r²SCAN+rVV10's lattice. In the DFT code each final energy had a search for lower electronic states with collinear spins, which doesn't try every magnetic order. There is no spin–orbit, zero-point or thermal term, and no vibrations were calculated. The free atom is in each method's lowest state, which needn't be the real atom's.", "search": "The learned potentials PET-MAD-S v1.6.0 and PET-OMat-S v1.0.0 (with D3) and a third one relaxed 450 random, grown and altered starts, and any that split or came within 4.3 Å of its periodic image was dropped. r²SCAN+rVV10 at 450 eV on a 2×2 k-mesh shifted off Γ began to relax 18 of their low structures, and went on with 4, of which 3 had the full settings. A potential also chose some of the relaxations' steps, but every structure here ends on DFT's own forces (at most 0.06 eV/Å, or 0.08 in the other relaxed methods).", "definitions": "A cluster is heaped if an atom sits on top of others, or stands over 1.2 Å above one and clearly further from the slab, so an upright one counts. Any other is called flat, and can be tilted, puckered or even three-dimensional. Either may be a saddle. One under which a bond of the slab has parted counts apart, as reacted. Reactions, alloying and defects weren't searched for. But for their difference, the energies are of the lower of flat and heaped, and a positive binding is a gain.", "known_errors": "This method missed our own marks against measurements. In r²SCAN+rVV10, dimers' binding on metals had a median error of 47% (0.09 eV; always guessing the measured median gives 34%), too strong in 6 of 14, with the right sign in 10 of 11 changes over 0.1 eV. Lone atoms' binding, nearly all on metals, had a median error of 26% (0.53 eV; always guessing the measured median gives 15%), too strong in 21 of 26, with the right sign in 48 of 62 changes over 0.1 eV. Whether the flat cluster of six is the lower gave the observed wetting in 50 of 59 pairs, and wrongly said 'wets' in 9 and 'does not wet' in 0, while guessing that metals alone are wetted gets 50. No nitride, silica or passivated face was among these. A search of twice the effort from another seed, on 25 random pairs of this sort, ended over 0.1 eV lower for 8 of 129 structures and as much higher for 1 (by at most 1.2 eV, or 11% of that one's binding against free atoms). It found 6 forms that the first hadn't, and missed 3. With a denser mesh (and a metal one layer thicker) or a wider sheet, the binding per atom of 12 clusters of four against free atoms moved by at most 0.09 eV (2%). Heaped less flat moved by at most 0.11 eV (10% of its mean size), but for one case whose new search missed the lowest heap, by 2.0 eV.", "doubts": ["Some of these results are doubtful; see the notes after them."], "note": "Its flat form's atoms differ in height by 1.1 Å, so that form isn't a level layer.", "energies_eV": {"heaped less flat, for the whole cluster (positive if flat is lower)": {"r²SCAN+rVV10": 0.94, "RPBE": 0.34, "PBEsol": 0.91}, "binding per atom, against lone adatoms": {"r²SCAN+rVV10": -0.35, "RPBE": -0.31, "PBEsol": -0.36}, "binding of the last atom, against a lone adatom": {"r²SCAN+rVV10": -1.23, "RPBE": -1.08, "PBEsol": -1.35}, "binding per atom, against free atoms": {"r²SCAN+rVV10": 3.09, "RPBE": 2.35, "PBEsol": 3.34}, "binding against two clusters, of 2 and 2 atoms": {"r²SCAN+rVV10": -1.17, "RPBE": -1.06, "PBEsol": -1.27}}, "agreement_on_the_sign": {"heaped less flat, for the whole cluster (positive if flat is lower)": "all 3 methods agree", "binding per atom, against lone adatoms": "all 3 methods agree"}, "structures_in_r²SCAN+rVV10": {"surface_cell_ang": [[10.95, 0.0], [-3.65, 10.32]], "flat": {"shape": "three-dimensional", "raised_atoms": 0, "distances_between_neighbours_ang": [2.86, 2.95, 2.97, 3.49], "each_atom's_nearest_in_the_slab_ang": ["W 2.85, W 2.97, W 3.11, O 3.12, O 3.18", "O 2.08", "W 2.73, W 2.83, W 2.89, O 2.97", "W 2.85, O 2.85, W 3.17, W 3.26"], "heights_over_the_clean_slab's_highest_atom_but_H_ang": [1.33, 2.13, 1.06, 1.5], "largest_move_of_a_slab_atom_but_H_ang": 0.19, "bader_charge_e": 0.33, "atoms'_Hirshfeld_moments_muB": [0.0, 0.0, 0.0, 0.0], "moment_of_the_cell_muB": 0.0, "work_function_eV": 4.44, "binding_within_the_cluster_lifted_off_and_frozen_eV": 5.3, "binding_of_that_frozen_cluster_to_the_slab_eV": 7.05, "distance_to_its_periodic_image_ang": 6.1, "atoms_from_its_middle_ang": ["Sb 1.03 2.45 -0.17", "Sb -0.47 0.02 0.63", "Sb -2.87 -2.27 -0.45", "Sb 2.31 -0.20 -0.01"], "nearest_slab_atoms_ang": ["O -0.83 -0.05 -1.42", "W -2.30 -0.86 -2.72", "W -4.08 -3.63 -2.61", "W 3.18 -0.90 -2.63", "W 2.28 1.63 -2.60", "O 4.76 -0.06 -1.46", "W -1.39 -3.48 -2.61", "O -5.61 -2.73 -1.48", "W -0.38 1.61 -2.65", "W 1.35 4.26 -2.68", "O 3.87 2.54 -1.49", "O -1.85 2.52 -1.51", "W -4.88 -1.02 -2.60", "O 0.13 -2.68 -1.48", "W 0.55 -1.00 -2.64", "O 2.80 5.04 -1.47"]}, "heaped": {"shape": "three-dimensional", "raised_atoms": 2, "distances_between_neighbours_ang": [2.83, 2.84, 2.86, 2.86, 2.89], "each_atom's_nearest_in_the_slab_ang": ["W 2.87, O 3.08, W 3.09, O 3.20", "O 3.22", "O 3.16", "W 2.93, W 2.96, W 2.96, O 3.03, O 3.22, O 3.37"], "heights_over_the_clean_slab's_highest_atom_but_H_ang": [1.56, 2.83, 2.92, 1.29], "largest_move_of_a_slab_atom_but_H_ang": 0.14, "bader_charge_e": 0.09, "atoms'_Hirshfeld_moments_muB": [0.0, 0.0, 0.0, 0.0], "moment_of_the_cell_muB": 0.0, "work_function_eV": 4.58, "binding_within_the_cluster_lifted_off_and_frozen_eV": 7.64, "binding_of_that_frozen_cluster_to_the_slab_eV": 3.77, "distance_to_its_periodic_image_ang": 6.9, "atoms_from_its_middle_ang": ["Sb 0.61 -1.95 -0.59", "Sb 1.35 0.50 0.68", "Sb -1.33 -0.41 0.77", "Sb -0.63 1.87 -0.86"], "nearest_slab_atoms_ang": ["W 1.65 -1.76 -3.26", "W -0.17 3.43 -3.30", "W -1.90 0.73 -3.28", "W 0.75 0.84 -3.27", "O -3.36 1.67 -2.16", "O -1.50 -3.57 -2.14", "W -0.97 -1.84 -3.24", "O -2.45 -0.96 -2.13", "O 3.20 -0.88 -2.13", "O 2.32 1.71 -2.14", "O 1.34 4.29 -2.14"]}}, "lone_adatom": {"binding_against_the_free_atom_eV": {"r²SCAN+rVV10": 3.43, "RPBE": 2.66, "PBEsol": 3.7}, "in_r²SCAN+rVV10": {"each_atom's_nearest_in_the_slab_ang": ["W 2.73, W 2.79, W 2.84, O 2.97"], "heights_over_the_clean_slab's_highest_atom_but_H_ang": [1.05], "largest_move_of_a_slab_atom_but_H_ang": 0.19, "bader_charge_e": -0.06, "atoms'_Hirshfeld_moments_muB": [0.0], "moment_of_the_cell_muB": 0.0, "work_function_eV": 5.09}}, "free_atom's_unpaired_electrons": {"r²SCAN+rVV10": 3.0, "RPBE": 3.0, "PBEsol": 3.0}, "clean_slab_in_r²SCAN+rVV10": {"work_function_eV": 5.13}, "other_runs": "Those of the lone adatom, the clean slab and the other references are in this pair's record of two atoms, and each smaller cluster's in its own.", "notes_on_the_results": {"doubts": ["With 4 Sb a learned potential gave a lower structure that came too near its periodic image, such as an endless chain, so a larger cell may hold a lower and longer shape."]}, "run_times": ["relaxations with a learned potential, and not DFT, 5 runs (76 atoms): 1 to 24 s each on one shared H100.", "search for a cluster's structures on the learned potential PET-MAD-S v1.6.0 (76 atoms): 277 s on 8 vCPUs (Intel Xeon).", "search for a cluster's structures on the learned potential PET-OMat-S v1.0.0 (76 atoms): 316 s on 8 vCPUs (AMD EPYC).", "r²SCAN+rVV10 points of a first look at a cluster, in the DFT code, 10 runs (76 atoms): 10 to 16 s each on one H100.", "r²SCAN+rVV10 points of a first look at a cluster (first steps chosen on PET-OMat-S v1.0.0, corrected to them), in the DFT code, 4 runs (76 atoms): 16 to 18 s each on one H100.", "r²SCAN+rVV10 points of a first look at a cluster (first steps chosen on PET-MAD-S v1.6.0, corrected to them), in the DFT code, 4 runs (76 atoms): 18 to 20 s each on one H100.", "r²SCAN+rVV10 points that relax a cluster (first steps chosen on PET-MAD-S v1.6.0, corrected to them), in the DFT code (76 atoms): 17 s on one H100.", "r²SCAN+rVV10 points that relax a cluster, with the search for lower states, in the DFT code, 2 runs (76 atoms): 47 to 64 s each on one H100.", "r²SCAN+rVV10 points that relax a cluster, with the search for lower states (first steps chosen on PET-MAD-S v1.6.0, corrected to them), in the DFT code (76 atoms): 53 s on one H100.", "RPBE points that relax a cluster, with the search for lower states (first steps chosen on PET-MAD-S v1.6.0, corrected to them), in the DFT code (76 atoms): 35 s on one H100.", "PBEsol points that relax a cluster, with the search for lower states (first steps chosen on PET-MAD-S v1.6.0, corrected to them), in the DFT code (76 atoms): 36 s on one H100.", "r²SCAN+rVV10 single points of a cluster lifted off its slab, with the search for lower states, in the DFT code, 2 runs (4 atoms): 11 to 12 s each on one H100.", "RPBE points that relax a cluster, with the search for lower states, in the DFT code (76 atoms): 26 s on one H100.", "PBEsol points that relax a cluster, with the search for lower states, in the DFT code (76 atoms): 29 s on one H100."]}